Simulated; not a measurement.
{"formula": "Cs4EuMg3F12", "space_group": "R-3m", "property": "effective masses", "method": {"name": "r²SCAN without spin–orbit coupling or phonons, as the bare bands' conductivity masses, averaged over each edge's carriers at 300 K", "program": "The DFT code and BoltzTraP2 26.3.1", "known_error": "We have no test on magnets or on bands as narrow as its holes', whose masses depend strongly on the functional, and whose real carriers often hop as small polarons."}, "notes": ["A carrier's mass is the harmonic mean over directions.", "The distance to the next band is the least at one k-point, among the states within 0.1 eV of the edge.", "A density-of-states mass is that of one band with both spins which would hold as many carriers.", "Spin–orbit coupling on its heavy atoms can change the masses markedly.", "The moments are held in their order, which a real crystal may have lost at 300 K. Another order, even of nearly the same energy, can halve or double a heavy mass.", "Values are capped at 50 mₑ. A heavier mass is only rough, and the interpolation's noise can make it far too light.", "r²SCAN puts europium's filled 4f states too high, so the holes here may be theirs where a real crystal's aren't.", "Coordinates of k are in the reciprocal axes of the conventional cell.", "The remaining notes are on the crystal's structure and ground state.", "r²SCAN can make the volume of a compound of divalent Eu 5% too small.", "r²SCAN puts europium's filled 4f states too high, so the real gap may be much wider than r²SCAN's.", "r²SCAN can choose the wrong magnetic order, or give one to a crystal that really has none."], "caution": "Some of these results are doubtful; see the notes after them.", "structure": {"cell": {"a": 6.328, "c": 30.475}, "sites": [["Cs", "6c", 0, 0, 0.1321], ["Cs", "6c", 0, 0, 0.2822], ["Eu", "3a", 0, 0, 0], ["Mg", "3b", 0, 0, 0.5], ["Mg", "6c", 0, 0, 0.4113], ["F", "18h", 0.1371, 0.8629, 0.4575], ["F", "18h", 0.1522, 0.8478, 0.622]], "relaxed_in": "r²SCAN", "starting_structure": "a guess, made by putting other elements into another crystal's structure, and relaxing or resizing it with learned potentials"}, "values": {"electron_mass_mₑ": 0.47, "electron_masses_by_direction_mₑ": {"in the ab plane": 0.49, "along c": 0.44}, "electron_density_of_states_mass_mₑ": 0.29, "effective_density_of_conduction_states_at_300_K_per_cm3": 4e+18, "conduction_bottom_at": "Γ", "distance_to_the_next_conduction_band_of_its_spin_eV": 1.2, "distance_to_the_conduction_bottom_of_the_other_spin_eV": 0.11, "hole_mass_mₑ": "over 50", "hole_masses_by_direction_mₑ": {"in the ab plane": "over 50", "along c": "over 50"}, "hole_density_of_states_mass_mₑ": 40, "effective_density_of_valence_states_at_300_K_per_cm3": 6.4e+21, "valence_top_at": "zone-boundary point k = (0, 0.5, 1)", "distance_to_the_next_valence_band_of_its_spin_eV": 0.0, "distance_to_the_valence_top_of_the_other_spin_eV": "over 3"}, "ground_state": {"method": "r²SCAN", "program": "dft", "energy_above_hull_meV_per_atom": 0, "magnetic_order": "ferromagnetic", "kind_of_order_is_decided_in_this_method": false}, "notes_on_the_results": {"notes": ["The valence band comes within 0.02 eV of its top at Γ too.", "Holes, whose edge lies at the zone-boundary point k = (0, 0.5, 1): 2300 mₑ in the ab plane and 35000 along c, with a harmonic mean of 3300. Their band comes within 0.02 eV of that edge at Γ, where the gap counts as direct. Their density-of-states mass, that of one band with both spins which would hold as many carriers as all their valleys do, is 40.3 mₑ. At the edge's own wavevector, the next band of its spin lies 0.01 eV lower. Among the states within 0.1 eV of the edge, that vertical distance falls to zero. The other spin's edge lies about 6.59 eV lower.", "The gap of these bands, 1.01 eV, is well under HSE06's, 3.10, so their edges may be other states than the real ones, or have other shapes.", "The remaining notes are on the crystal's structure and ground state.", "The magnetic order is undecided, since the lowest states are too close to rank with confidence.", "The gap depends on the order: in r²SCAN and on the same k-points, another state, with opposed spins and no net moment, has a gap that is 0.05 eV wider."]}, "run_times": {"this_property": ["r²SCAN single point with band energies, 6 runs (20 atoms, 196 k-points, spin-polarised): from 14 s (bands at 1 k-point) to 83 s (bands at 320 k-points) on 16 vCPUs, summing to 3.9 min.", "BoltzTraP2, band interpolation and Boltzmann transport (20 atoms, 9 bands, 123 irreducible k-points): 5 s on 4 vCPUs (AMD EPYC).", "Together these used 62 vCPU-minutes."]}}